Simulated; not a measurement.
{"series": "Diffusion of Co in place of Si, with one Si vacancy, along grain boundaries of NiSi2 (fluorite)", "what_changes": "the boundary", "about": "These values are gathered from the members' own records, and the series may have further members that aren't given here. A pair of members is compared in the methods that have both. The methods disagree on it if two put it in opposite orders, each by more than any stated margin, and it's otherwise too close to tell if one is within that margin. Signs are counted likewise. A percentage is null where the mean size is within the margin. Agreement between methods doesn't show that they're right.", "quantities": [{"quantity": "migration barrier in the easiest direction, in eV", "methods_and_checks": ["r²SCAN forms and saddles in the DFT code, from a learned potential's search, with the other methods as single points on those structures, scaled to their own lattices. They're at 0 K, with one defect in a small periodic cell. Each migration barrier counts from the lowest state in its own cell, so a boundary that binds the mover can have a higher one than the crystal and still carry more. A migration barrier leaves out the cost of forming the defect. Antisites weren't sought beside a guest, while one of the host's own defects stands for any small group that was found with that atom less or more. Too few measurements could be compared to pass or fail our migration barriers in conducting compounds. The mean error of r²SCAN was 1.56 eV for 3 loosely measured activation energies of guests in films of TiN (205% of their size, with all of ours too high). Such measurements disagree widely, and a film may have open gaps between its grains. "]}, {"quantity": "segregation energy of the lowest state, in eV (negative where it's bound)"}, {"quantity": "migration barrier in the easiest direction less the perfect crystal's, in eV"}, {"quantity": "activation energy of that mover's dilute flux in the easiest direction less the perfect crystal's, in eV (with the segregation energy counted)", "methods_and_checks": ["r²SCAN forms and saddles in the DFT code, from a learned potential's search, with the other methods as single points on those structures, scaled to their own lattices. They're at 0 K, with one defect in a small periodic cell. Each migration barrier counts from the lowest state in its own cell, so a boundary that binds the mover can have a higher one than the crystal and still carry more. A migration barrier leaves out the cost of forming the defect. Antisites weren't sought beside a guest, while one of the host's own defects stands for any small group that was found with that atom less or more. Too few measurements could be compared to pass or fail our migration barriers in conducting compounds. The mean error of r²SCAN was 1.56 eV for 3 loosely measured activation energies of guests in films of TiN (205% of their size, with all of ours too high). Such measurements disagree widely, and a film may have open gaps between its grains. The perfect crystal's energy, from which a segregation energy counts, is corrected to a cell of 324 sites, by r²SCAN's change there, in every method. "]}]}